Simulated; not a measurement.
{"formula": "TaVGe", "space_group": "Pnma", "property": "Bader charges", "method": {"name": "r²SCAN, with Bader's analysis of the density", "program": "our DFT code", "known_error": "In our tests on over 100 crystals, our DFT code's and VASP's mean charges of an element differed by 0.01 e in the median, and by about 0.3 e at most, in perchlorates, where our DFT code's match a calculation with all the electrons."}, "notes": ["A Bader charge is not an oxidation state: in a salt it's usually smaller, and in an alloy it also counts how the atoms share the space.", "Our own script averages the atoms' charges, and gives any maximum of the density on a bond between two like atoms of a non-metal or metalloid to those atoms.", "Electrons between the atoms, as in an electride, count as an atom's unless the density has a maximum there.", "The values leave out spin–orbit coupling."], "values": {"mean_charges_e": {"Ta": 0.84, "V": 0.65, "Ge": -1.5}, "mean_basin_volumes_Å3": {"Ta": 15.9, "V": 11.3, "Ge": 18.2}}, "structure": {"cell": {"a": 6.595, "b": 3.44, "c": 8.003}, "sites": [["Ta", "4c", 0.0507, 0.25, 0.1666], ["V", "4c", 0.1296, 0.25, 0.5604], ["Ge", "4c", 0.2508, 0.25, 0.8615]], "relaxed_in": "r²SCAN", "starting_structure": "a guess, made by putting other elements into another crystal's structure, and relaxing or resizing it with learned potentials"}, "ground_state": {"method": "r²SCAN", "program": "our DFT code", "energy_above_hull_meV_per_atom": 0, "magnetic_order": "none"}, "run_times": {"this_property": ["Our DFT code, r²SCAN single point with Bader charges (12 atoms, 480 k-points): 54 s on 4 vCPUs (AMD EPYC)."]}}